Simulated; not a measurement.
{"property": "how strain changes a point defect's energies", "host": "germanium", "formula": "Ge", "defect": "N on a site of Ge paired with an interstitial O", "symbol": "N_Ge–O_i", "method": "Plane-wave PAW DFT, in a supercell of 256 sites with one k-point away from Γ, Gaussian smearing of 0.01 eV and no symmetry, at 0 K and without vibrations, dispersion or spin–orbit coupling. Each charge starts from its own lowest site, structure and spin, which a search of many sites, rebonded shapes and random moves had found in r²SCAN and HSE06, without strain and with an older build. HSE06 relaxed the atoms to 0.005 eV/Å without strain, and to 0.01 at each strain of the series. DD-r²SCAN and r²SCAN each moved the atoms again, without strain. Each method has its own lattice and elastic constants, and its cutoff's middle is 510 eV in HSE06, 570 eV in DD-r²SCAN and 570 eV in r²SCAN. DD-r²SCAN is a dielectric-dependent global hybrid on r²SCAN, whose 5.8% of exact exchange is the inverse of r²SCAN's optical permittivity. Each relaxed cell was searched for lower electronic states, with an open shell's net spin held. A strained one starts from the unstrained structure and magnetic order, so another form may come lower under strain. Dipoles come from the stress less the perfect supercell's, averaged over the defect's own symmetry. Charged formation energies have Kumagai and Oba's correction, with r²SCAN's static permittivity and its slope in the strain. Their dipoles take the band edge's own slope, in place of the program's estimated offset.", "known_error": "Against measurements, and as a share of their mean size, HSE06 missed the volumes of 12 dopants in Si, Ge, GaAs and diamond by 20% on average, the pressure shifts of 16 levels in Si, Ge, GaAs and InP by 19%, and the traceless dipoles of 6 defects in Si and diamond by 26%, with every clear sign right. Most of those levels' shifts are largely the band's own. No other host was checked, and so no oxide or nitride.", "definitions": "Strain and stress are positive in tension. The conventional cell's a lies along x and its b in the plane of x and y, and tensors are listed as xx, yy, zz, yz, xz and xy. The elastic dipole is minus the formation energy's slope in the strain, with the atoms' chemical potentials fixed. The relaxation volume is that energy's slope in the pressure, where 1 Å³ is 6.24 meV/GPa. It's the crystal's change of volume at a fixed number of sites. An atom's listed neighbours are only its nearest, and may leave out bonds that are over about a tenth longer. A charged defect's values depend on where its electrons go, and have the Fermi level tied to the valence band's top unless they name the conduction band. Where a strain splits either edge, dipoles and slopes take its mean, while the series takes the highest valence state and the lowest conduction one. Germanium's gap and conduction edge are taken at L, as in the real crystal, though a method can put Γ lower. Under biaxial strain the crystal is a film on the named plane with a free face, and under uniaxial stress a bar along the named direction with free sides, both by linear elasticity. Slopes are for the printed orientation under each equivalent plane or direction. The series takes at each sign the one that lowers the energy most, as if the defect could turn. Each charge is oriented and turned by itself, so the difference of two charges' printed slopes needn't be a level's.", "notes": ["In this host relaxation volumes, and the slopes that follow from them, depend on the supercell's size. In r²SCAN a larger supercell changed 9 of 13 tested states' relaxation volumes in this host by 12 to 36%."], "host_crystal": {"space_group": "Fd-3m", "a_b_c_Å": {"HSE06": [5.686, 5.686, 5.686], "DD-r²SCAN": [5.667, 5.667, 5.667], "r²SCAN": [5.676, 5.676, 5.676]}, "volume_per_atom_Å3": {"HSE06": 22.98, "DD-r²SCAN": 22.75, "r²SCAN": 22.86}, "bulk_modulus_GPa": {"HSE06": 72, "DD-r²SCAN": 74, "r²SCAN": 72}, "elastic_constants_in_HSE06_GPa": {"C11": 128, "C12": 44, "C44": 68}, "band_gap_eV": {"HSE06": 0.74, "DD-r²SCAN": 0.67, "r²SCAN": 0.43}, "gap_under_pressure_meV_per_GPa": {"HSE06": 51.2, "DD-r²SCAN": 48.4, "r²SCAN": 46.5}, "dipole_to_add_per_unit_charge_for_the_conduction_band_in_HSE06_eV": [3.7, 3.7, 3.7, 0.0, 0.0, 0.0]}, "states": [{"charge": 1, "net_spin_μB": 0, "structure_in_HSE06": {"point_group_within_0.04_Å": "m", "in_words": "One N has 4 Ge at 2.04 to 2.16 Å, and lies 0.20 Å from a site of Ge, which in the perfect crystal has 4 neighbours at a mean 2.46 Å. One O lies between the sites, with 2 Ge at 1.74 to 1.80 Å. One Ge has 1 O at 1.74 Å, 1 N at 2.04 Å and 2 Ge at 2.53 Å, and lies 0.63 Å from a site of Ge, which in the perfect crystal has 4 neighbours at a mean 2.46 Å. The host's other largest moves are Ge by 0.38 Å, Ge by 0.36 Å and Ge by 0.36 Å.", "nearest_atoms_Å": ["Ge -0.10 -0.10 0.88", "O -0.91 -0.90 -0.45", "N 1.01 1.00 -0.43", "Ge -2.15 -2.15 -0.79", "Ge 2.19 2.19 0.75", "Ge -0.33 2.11 -1.71", "Ge 2.11 -0.33 -1.71", "Ge -1.88 0.97 2.31", "Ge 0.98 -1.89 2.30"]}, "Bader_charges_and_volumes_in_HSE06": "N -1.44 e and 15.0 Å³; O -1.33 e and 15.3 Å³; Ge +1.06 e and 17.0 Å³", "elastic_dipole_eV": {"HSE06": [-5.5, -5.5, -6.7, 3.4, 3.4, 3.2], "DD-r²SCAN": [-5.0, -5.0, -6.2, 3.5, 3.5, 3.1], "r²SCAN": [-4.7, -4.7, -5.9, 3.4, 3.4, 3.0]}, "relaxation_volume_Å3": {"HSE06": -13.2, "DD-r²SCAN": -11.8, "r²SCAN": -11.4}, "relaxation_volume_with_the_Fermi_level_at_the_conduction_band_Å3": {"HSE06": -5.0, "DD-r²SCAN": -4.0, "r²SCAN": -3.9}, "slopes_of_the_formation_energy": {"meV_per_%_of_biaxial_strain": {"(0 0 1)": {"HSE06": 64, "DD-r²SCAN": 57, "r²SCAN": 53}, "(0 1 0), (1 0 0)": {"HSE06": 84, "DD-r²SCAN": 77, "r²SCAN": 73}}, "meV_per_%_of_strain_under_uniaxial_stress": {"[1 1 0]": {"HSE06": -1, "DD-r²SCAN": -4, "r²SCAN": -5}, "[1 -1 0]": {"HSE06": 64, "DD-r²SCAN": 60, "r²SCAN": 57}, "[1 0 -1], [0 1 -1]": {"HSE06": 76, "DD-r²SCAN": 73, "r²SCAN": 70}, "[0 1 1], [1 0 1]": {"HSE06": 6, "DD-r²SCAN": 2, "r²SCAN": 1}}}}, {"charge": 0, "net_spin_μB": 1, "structure_in_HSE06": {"point_group_within_0.04_Å": "1", "in_words": "One N has 3 Ge at 1.91 to 1.97 Å, and lies 0.65 Å from a site of Ge, which in the perfect crystal has 4 neighbours at a mean 2.46 Å. One O lies between the sites, with 2 Ge at 1.75 to 1.79 Å. One Ge has 1 O at 1.75 Å, 1 N at 1.91 Å and 2 Ge at 2.47 to 2.54 Å, and lies 0.66 Å from a site of Ge, which in the perfect crystal has 4 neighbours at a mean 2.46 Å. The host's other largest moves are Ge by 0.44 Å and Ge by 0.34 Å. The largest moments, in μB, are 0.44 on Ge.", "nearest_atoms_Å": ["Ge -0.06 -0.17 0.80", "O -0.77 -1.01 -0.56", "N 0.82 1.18 -0.23", "Ge -1.97 -2.29 -0.91", "Ge 2.21 2.12 0.70", "Ge -0.22 1.99 -1.69", "Ge -1.82 0.80 2.23", "Ge 1.08 -2.00 2.14", "Ge 2.41 -0.75 -2.08"]}, "Bader_charges_and_volumes_in_HSE06": "N -1.53 e and 15.9 Å³; O -1.32 e and 15.5 Å³; Ge +1.17 e and 16.0 Å³", "elastic_dipole_eV": {"HSE06": [-3.1, -1.7, -3.1, 9.1, -1.6, -1.1], "DD-r²SCAN": [-3.0, -1.6, -2.9, 9.0, -1.4, -1.0], "r²SCAN": [-2.9, -1.6, -2.8, 8.6, -1.3, -0.9]}, "relaxation_volume_Å3": {"HSE06": -5.8, "DD-r²SCAN": -5.4, "r²SCAN": -5.4}, "slopes_of_the_formation_energy": {"meV_per_%_of_biaxial_strain": {"(0 0 1), (1 0 0)": {"HSE06": 27, "DD-r²SCAN": 25, "r²SCAN": 24}, "(0 1 0)": {"HSE06": 50, "DD-r²SCAN": 48, "r²SCAN": 46}}, "meV_per_%_of_strain_under_uniaxial_stress": {"[1 1 0]": {"HSE06": 25, "DD-r²SCAN": 23, "r²SCAN": 22}, "[1 -1 0]": {"HSE06": 1, "DD-r²SCAN": 2, "r²SCAN": 3}, "[1 0 -1]": {"HSE06": 8, "DD-r²SCAN": 9, "r²SCAN": 9}, "[0 1 1]": {"HSE06": -80, "DD-r²SCAN": -80, "r²SCAN": -76}, "[1 0 1]": {"HSE06": 40, "DD-r²SCAN": 38, "r²SCAN": 36}, "[0 1 -1]": {"HSE06": 106, "DD-r²SCAN": 104, "r²SCAN": 99}}}}, {"charge": -1, "net_spin_μB": 0, "structure_in_HSE06": {"point_group_within_0.04_Å": "1", "in_words": "One N has 3 Ge at 1.89 to 1.94 Å, and lies 0.94 Å from a site of Ge, which in the perfect crystal has 4 neighbours at a mean 2.46 Å. One O lies between the sites, with 2 Ge at 1.75 to 1.79 Å. One Ge has 1 O at 1.75 Å, 1 N at 1.89 Å and 2 Ge at 2.45 to 2.55 Å, and lies 0.67 Å from a site of Ge, which in the perfect crystal has 4 neighbours at a mean 2.46 Å. The host's other largest moves are Ge by 0.45 Å and Ge by 0.33 Å.", "nearest_atoms_Å": ["Ge 0.01 -0.24 0.76", "O -0.76 -1.02 -0.61", "N 0.75 1.25 -0.14", "Ge -1.85 -2.37 -1.00", "Ge 2.29 2.04 0.65", "Ge -0.14 1.90 -1.75", "Ge -1.74 0.70 2.20", "Ge 1.19 -2.10 2.03"]}, "Bader_charges_and_volumes_in_HSE06": "N -1.55 e and 15.1 Å³; O -1.32 e and 15.4 Å³; Ge +1.20 e and 15.7 Å³", "elastic_dipole_eV": {"HSE06": [-3.3, -2.9, -3.2, 10.6, -3.6, -2.5], "DD-r²SCAN": [-3.0, -2.6, -2.8, 10.5, -3.5, -2.5], "r²SCAN": [-2.8, -2.4, -2.6, 10.2, -3.4, -2.4]}, "relaxation_volume_Å3": {"HSE06": -6.9, "DD-r²SCAN": -6.1, "r²SCAN": -5.8}, "relaxation_volume_with_the_Fermi_level_at_the_conduction_band_Å3": {"HSE06": -15.1, "DD-r²SCAN": -13.9, "r²SCAN": -13.3}, "slopes_of_the_formation_energy": {"meV_per_%_of_biaxial_strain": {"(0 0 1)": {"HSE06": 40, "DD-r²SCAN": 37, "r²SCAN": 35}, "(0 1 0)": {"HSE06": 45, "DD-r²SCAN": 40, "r²SCAN": 37}, "(1 0 0)": {"HSE06": 37, "DD-r²SCAN": 34, "r²SCAN": 30}}, "meV_per_%_of_strain_under_uniaxial_stress": {"[1 1 0]": {"HSE06": 45, "DD-r²SCAN": 43, "r²SCAN": 41}, "[1 -1 0]": {"HSE06": -6, "DD-r²SCAN": -8, "r²SCAN": -7}, "[1 0 -1]": {"HSE06": -15, "DD-r²SCAN": -16, "r²SCAN": -16}, "[0 1 1]": {"HSE06": -90, "DD-r²SCAN": -91, "r²SCAN": -89}, "[1 0 1]": {"HSE06": 58, "DD-r²SCAN": 55, "r²SCAN": 53}, "[0 1 -1]": {"HSE06": 127, "DD-r²SCAN": 124, "r²SCAN": 119}}}}], "levels": [{"transition": "(+1/0)", "notes": ["In r²SCAN it lies outside the gap."], "above_the_valence_band_eV": {"HSE06": 0.17, "DD-r²SCAN": 0.07, "r²SCAN": -0.03}, "growth_of_its_distance_from_the_valence_band_meV_per_GPa": {"HSE06": 46, "DD-r²SCAN": 40, "r²SCAN": 37}, "growth_of_its_distance_from_the_conduction_band_meV_per_GPa": {"HSE06": 5, "DD-r²SCAN": 9, "r²SCAN": 9}}, {"transition": "(0/-1)", "above_the_valence_band_eV": {"HSE06": 0.34, "DD-r²SCAN": 0.29, "r²SCAN": 0.16}, "growth_of_its_distance_from_the_valence_band_meV_per_GPa": {"HSE06": -7, "DD-r²SCAN": -4, "r²SCAN": -3}, "growth_of_its_distance_from_the_conduction_band_meV_per_GPa": {"HSE06": 58, "DD-r²SCAN": 53, "r²SCAN": 49}}], "agreement_of_the_methods": "Each of the defect's volumes and slopes has 3 methods. Of the 28 that aren't close to zero, they agree on every sign, and their range is a median 11% of the largest size. They agree on the order of the charges' volumes.", "series_in_HSE06": {"hydrostatic_pressure": {"volume_change_%": [-1.5, 0.0, 1.5], "pressure_GPa": [1.12, 0.0, -1.04], "band_gap_eV": [0.796, 0.74, 0.686], "charge_+1": {"change_in_formation_energy_meV": [-91, 0, 86], "the_same_at_the_conduction_band_meV": [-36, 0, 31], "mean_distance_from_N_to_its_4_nearest_Ge_Å": [2.09, 2.101, 2.113], "mean_distance_from_O_to_its_2_nearest_Ge_Å": [1.768, 1.769, 1.77]}, "charge_0": {"change_in_formation_energy_meV": [-43, 0, 36], "mean_distance_from_N_to_its_3_nearest_Ge_Å": [1.927, 1.931, 1.934], "mean_distance_from_O_to_its_2_nearest_Ge_Å": [1.769, 1.77, 1.771]}, "charge_-1": {"change_in_formation_energy_meV": [-52, 0, 43], "mean_distance_from_N_to_its_3_nearest_Ge_Å": [1.906, 1.912, 1.918], "mean_distance_from_O_to_its_2_nearest_Ge_Å": [1.769, 1.77, 1.771]}, "(+1/0)_above_the_valence_band_eV": [0.222, 0.174, 0.125], "(0/-1)_above_the_valence_band_eV": [0.334, 0.343, 0.351]}, "biaxial_strain_on_(0 0 1)_unless_another_is_named": {"strain_%": [-2.0, -1.0, 0.0, 1.0, 2.0], "stress_GPa": [-3.05, -1.47, 0.0, 1.36, 2.62], "volume_change_per_unit_strain": 1.3, "band_gap_eV": [0.714, 0.735, 0.74, 0.598, 0.45], "rise_of_the_valence_top_beyond_its_mean_slope_meV": [102, 49, 0, 90, 178], "what_spin–orbit_coupling_would_add_to_that_rise_meV": [1, 1, 0, -35, -53], "charge_+1": {"plane": ["(0 1 0)", "(0 1 0)", null, "(0 0 1)", "(0 0 1)"], "change_in_formation_energy_meV": [-95, -43, 0, 149, 286], "the_same_at_the_conduction_band_meV": [-122, -48, 0, 7, -5], "mean_distance_from_N_to_its_4_nearest_Ge_Å": [2.081, 2.091, 2.101, 2.111, 2.121], "mean_distance_from_O_to_its_2_nearest_Ge_Å": [1.769, 1.769, 1.769, 1.771, 1.773]}, "charge_0": {"plane": ["(0 1 0)", "(0 1 0)", null, "(0 0 1)", "(0 0 1)"], "change_in_formation_energy_meV": [-139, -59, 0, 19, 23], "mean_distance_from_N_to_its_3_nearest_Ge_Å": [1.923, 1.927, 1.931, 1.934, 1.937], "mean_distance_from_O_to_its_2_nearest_Ge_Å": [1.77, 1.77, 1.77, 1.772, 1.774]}, "charge_-1": {"plane": ["(0 1 0)", "(0 1 0)", null, "(1 0 0)", "(1 0 0)"], "change_in_formation_energy_meV": [-236, -104, 0, -62, -140], "mean_distance_from_N_to_its_3_nearest_Ge_Å": [1.9, 1.906, 1.912, 1.917, 1.923], "mean_distance_from_O_to_its_2_nearest_Ge_Å": [1.769, 1.77, 1.77, 1.771, 1.772]}, "(+1/0)_above_the_valence_band_eV": [0.131, 0.158, 0.174, 0.044, -0.088], "notes": ["At +2%, (+1/0) lies in the valence band, so the charge +1 isn't stable in the gap there, though the supercell holds it."], "(0/-1)_above_the_valence_band_eV": [0.246, 0.298, 0.343, 0.262, 0.18]}, "uniaxial_stress_along_[1 1 0]_unless_another_is_named": {"strain_%": [-1.0, 0.0, 1.0], "stress_GPa": [-1.42, 0.0, 1.35], "volume_change_per_unit_strain": 0.64, "band_gap_eV": [0.639, 0.74, 0.615], "rise_of_the_valence_top_beyond_its_mean_slope_meV": [68, 0, 43], "what_spin–orbit_coupling_would_add_to_that_rise_meV": [-26, 0, -11], "charge_+1": {"direction": ["[1 0 -1]", null, "[1 1 0]"], "change_in_formation_energy_meV": [-11, 0, 41], "the_same_at_the_conduction_band_meV": [-112, 0, -84], "mean_distance_from_N_to_its_4_nearest_Ge_Å": [2.097, 2.101, 2.105], "mean_distance_from_O_to_its_2_nearest_Ge_Å": [1.769, 1.769, 1.771]}, "charge_0": {"direction": ["[0 1 -1]", null, "[0 1 1]"], "change_in_formation_energy_meV": [-109, 0, -85], "mean_distance_from_N_to_its_3_nearest_Ge_Å": [1.927, 1.931, 1.93], "mean_distance_from_O_to_its_2_nearest_Ge_Å": [1.77, 1.77, 1.771]}, "charge_-1": {"direction": ["[0 1 -1]", null, "[0 1 1]"], "change_in_formation_energy_meV": [-199, 0, -138], "mean_distance_from_N_to_its_3_nearest_Ge_Å": [1.908, 1.912, 1.914], "mean_distance_from_O_to_its_2_nearest_Ge_Å": [1.77, 1.77, 1.771]}, "(+1/0)_above_the_valence_band_eV": [0.077, 0.174, 0.049], "(0/-1)_above_the_valence_band_eV": [0.253, 0.343, 0.29]}}, "run_times": ["HSE06 relaxation and search for lower states of the perfect supercell, in the DFT code (256 atoms): 115 s on one H200.", "HSE06 relaxation and search for lower states, in the DFT code, 3 runs (257 atoms): 124 to 132 s each on one H200.", "HSE06 relaxations and searches for lower states under strain of the perfect supercell, in the DFT code, 3 runs (256 atoms): 223 to 445 s each on one H100.", "HSE06 relaxations and searches for lower states under strain of the perfect supercell, in the DFT code, 5 runs (256 atoms): 219 to 415 s each on one H200.", "HSE06 relaxations and searches for lower states under strain, in the DFT code, 3 runs (257 atoms): 975 to 1,017 s each on one H200.", "DD-r²SCAN relaxation and search for lower states of the perfect supercell, in the DFT code (256 atoms): 132 s on one H200.", "DD-r²SCAN relaxation and search for lower states, in the DFT code, 3 runs (257 atoms): 146 to 154 s each on one H200.", "r²SCAN relaxation and search for lower states of the perfect supercell, in the DFT code (256 atoms): 295 s on 32 vCPUs (AMD EPYC).", "r²SCAN relaxation and search for lower states, in the DFT code, 3 runs (257 atoms): 502 to 1,113 s each on 32 vCPUs (AMD EPYC, Intel Xeon)."]}